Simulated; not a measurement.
{"formula": "Cm2MoN4", "space_group": "Fddd", "property": "Bader charges", "method": {"name": "r²SCAN, with Bader's analysis of the density", "program": "our DFT code", "known_error": "In our tests on over 100 crystals, our DFT code's and VASP's mean charges of an element differed by 0.01 e in the median, and by about 0.3 e at most, in perchlorates, where our DFT code's match a calculation with all the electrons."}, "notes": ["A Bader charge is not an oxidation state: in a salt it's usually smaller, and in an alloy it also counts how the atoms share the space.", "Our own script averages the atoms' charges, and gives any maximum of the density on a bond between two like atoms of a non-metal or metalloid to those atoms.", "The values leave out spin–orbit coupling.", "The remaining notes are on the crystal's structure and ground state.", "Nearly all the compounds of Cm from which the hull is built are copies of like elements' compounds, so a missing competing phase is likelier than usual.", "The gap in r²SCAN is typically 20 to 30% too narrow, by our tests.", "With spin–orbit coupling a gap in r²SCAN is usually too narrow, so it needn't be nearer the real one than the gap without.", "r²SCAN can choose the wrong magnetic order, or give one to a crystal that really has none."], "values": {"mean_charges_e": {"Cm": 1.93, "Mo": 2.16, "N": -1.5}, "mean_basin_volumes_Å3": {"Cm": 18.5, "Mo": 11.7, "N": 15.1}}, "structure": {"origin_choice": 2, "cell": {"a": 6.59, "b": 10.435, "c": 12.7}, "sites": [["Cm", "16f", 0.125, 0.4345, 0.125], ["Mo", "8a", 0.125, 0.125, 0.125], ["N", "32h", 0.0355, 0.2592, 0.4487]], "relaxed_in": "r²SCAN", "starting_structure": "a guess, made by putting other elements into another crystal's structure, with its cell estimated from like compounds, by learned potentials and a fit to DFT's volumes"}, "ground_state": {"method": "r²SCAN", "program": "our DFT code", "energy_above_hull_meV_per_atom": 0, "magnetic_order": "antiferromagnetic"}, "run_times": {"this_property": ["Our DFT code, r²SCAN single point with Bader charges (14 atoms, 192 k-points, spin-polarised): 33 s on 16 vCPUs (Intel Xeon)."]}}